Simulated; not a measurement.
{"formula": "Ba3BiP", "space_group": "Pnma", "property": "orbital make-up of the electronic states", "method": {"name": "r²SCAN+rVV10, with Löwdin's projections of the states", "program": "our DFT code", "known_error": "In our tests on 61 crystals, our DFT code and VASP agreed within 0.05 eV on a centre and 1 point on a share nine times in ten, but another choice of orbitals often changes a share by 10 to 60% of itself, and typically moves a centre by 0.1 eV, or by 0.3 for an early metal's d and 0.7 for a metal's p."}, "notes": ["Our DFT code projects the states on free atoms' orbitals, made orthogonal by Löwdin's method, and our own script averages over energy, so counts and shares are approximate.", "A shell's centre is the mean energy of the middle 80% of its filled states, over all its element's atoms, and its marks are the means around their 10% and 90% points. Its count includes its share of the bonds, so a formally empty shell has one too.", "Energies are from the valence-band top, and states are counted down to −17 eV. A shell may have gaps between its marks, so its centre is a mean and needn't be a level. Weight in a distant band can pull a mark far out, and the centre too.", "The shares of the highest filled and the lowest empty state are means over any states that are degenerate with them. Those within 0.3 eV can differ, since a flatter band nearby can outweigh that state.", "The empty d shell of Ba is projected on for the shares, and not for the counts.", "The d shell of Ba is wide enough to take in part of the neighbours' states, so its weight in the filled states can be too high.", "These states are calculated without spin–orbit coupling, which would split Ba 5p and Bi 6p."], "caution": "Some of these results are doubtful; see the notes after them.", "structure": {"cell": {"a": 8.824, "b": 11.883, "c": 8.239}, "sites": [["Ba", "4c", 0.0473, 0.25, 0.1125], ["Ba", "8d", 0.1937, 0.0573, 0.6896], ["Bi", "4c", 0.427, 0.25, 0.9758], ["P", "4a", 0, 0, 0]], "relaxed_in": "r²SCAN+rVV10", "starting_structure": "a guess, made by putting other elements into another crystal's structure, and relaxing or resizing it with learned potentials"}, "values": {"filled_shells": {"Ba 5p": {"electrons_per_atom": 6.0, "centre_eV": -13.22, "lower_mark_eV": -13.5, "upper_mark_eV": -12.9}, "Bi 6s": {"electrons_per_atom": 1.8, "centre_eV": -9.27, "lower_mark_eV": -9.6, "upper_mark_eV": -9.2}, "Bi 6p": {"electrons_per_atom": 4.9, "centre_eV": -0.74, "lower_mark_eV": -1.4, "upper_mark_eV": -0.4}, "P 3p": {"electrons_per_atom": 5.0, "centre_eV": -0.77, "lower_mark_eV": -1.8, "upper_mark_eV": -0.2}}, "shares_within_0.3_eV_of_the_valence_band_top_percent": {"P 3p": 58, "Ba 5d": 19, "Bi 6p": 17, "the rest": 6}, "shares_within_0.3_eV_of_the_conduction_band_bottom_percent": {"Ba 5d": 38, "Bi 6s": 8, "Bi 6p": 8, "P 3p": 2, "the rest": 45}, "shares_of_the_highest_filled_state_percent": {"P 3p": 76, "Ba 5d": 10, "Bi 6p": 5, "the rest": 8}, "shares_of_the_lowest_empty_state_percent": {"Ba 5d": 23, "Bi 6s": 12, "Bi 6p": 5, "the rest": 60}}, "ground_state": {"method": "r²SCAN+rVV10", "program": "our DFT code", "energy_above_hull_meV_per_atom": 0, "magnetic_order": "none"}, "notes_on_the_results": {"notes": ["The highest energy at which Ba 5p holds most of the states is −12.89 eV, and the next band begins 3.45 eV above that.", "The rest of the states lies in shells that aren't named, such as most elements' outer s, or in no orbital, as between the atoms. At the conduction-band bottom it is so large that the named shells are a poor description. Most metals' empty p shells aren't projected on, so their neighbours' counts and shares take in part of that weight.", "The remaining notes are on the crystal's structure and ground state.", "Learned potentials relaxed some other structures of this formula and put them higher, and DFT didn't calculate them, so one may still be lower.", "Spin–orbit coupling narrows the gap in r²SCAN+rVV10 little, if at all. In our tests on such compounds of Pb, Bi or Po, that gap was typically 20 to 30% narrower than HSE06's, which may itself be too wide."]}, "run_times": {"this_property": ["Our DFT code, r²SCAN+rVV10 single point with density of states, 2 runs (20 atoms, 48 k-points, 245-point k-mesh for the density of states): 85 s to 1.9 min each on 16 vCPUs (AMD EPYC).", "Of these, the runs added for the analysis of the shells (methods run: r²SCAN+rVV10) used 23 vCPU-minutes.", "Of these, the runs added for the analysis of the band edges (methods run: r²SCAN+rVV10) used 30 vCPU-minutes.", "A calculation may also rest on runs that weren't added for it."]}}